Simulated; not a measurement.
{"formula": "Rb2PbSi2O7", "space_group": "C2/c", "property": "band gap", "method": {"name": "HSE06, without phonons or spin–orbit coupling, but for the values that name the coupling", "program": "dft", "known_error": "In our tests on 150 semiconductors to which it gave 1 to 4 eV, HSE06 missed the measured gap by 0.3 eV on average, and was up to about 1 eV too narrow in ionic ones."}, "notes": ["The change that spin–orbit coupling makes to the gap is from HSE06 made self-consistent with it."], "values": {"band_gap_eV": 3.72, "gap_type": "direct", "valence_top_at": "Γ", "conduction_bottom_at": "Γ", "least_direct_gap_eV": 3.72, "band_gap_with_spin_orbit_eV": 3.74, "least_direct_gap_with_spin_orbit_eV": 3.74}, "structure": {"cell": {"a": 9.806, "b": 5.598, "c": 13.123, "beta": 105.83}, "sites": [["Rb", "8f", 0.153, 0.2104, 0.6788], ["Pb", "4c", 0.25, 0.25, 0], ["Si", "8f", 0.0331, 0.2764, 0.3748], ["O", "4e", 0, 0.1851, 0.25], ["O", "8f", 0.1131, 0.4663, 0.8782], ["O", "8f", 0.1254, 0.0703, 0.4462], ["O", "8f", 0.1243, 0.3129, 0.1083]], "relaxed_in": "r²SCAN", "starting_structure": "a guess, made by putting other elements into another crystal's structure, and relaxing or resizing it with learned potentials"}, "ground_state": {"method": "r²SCAN", "program": "dft", "energy_above_hull_meV_per_atom": 9, "band_gap_eV": 2.64, "band_gap_with_spin_orbit_eV": 2.67, "magnetic_order": "none"}, "run_times": {"this_property": ["HSE06 single point, 2 runs (24 atoms): 11 s (15 k-points) and 34 s (32 k-points) on 16 vCPUs (Intel Xeon).", "HSE06+SOC single point (24 atoms, 15 k-points): 2.1 min on 16 vCPUs (Intel Xeon).", "Together these used 45 vCPU-minutes."]}}